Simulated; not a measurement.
{"series": "Defects on a site of Ti in anatase TiO2, at the charge -2", "what_changes": "the guest", "about": "These values are gathered from the members' own records, and the series may have further members that aren't given here. A pair of members is compared in the methods that have both. The methods disagree on it if two put it in opposite orders, each by more than any stated margin, and it's otherwise too close to tell if one is within that margin. Signs are counted likewise. A percentage is null where the mean size is within the margin. Agreement between methods doesn't show that they're right.", "quantities": [{"quantity": "the relaxation volume with the Fermi level tied to the valence band's edge, in Å³", "methods_and_checks": ["Plane-wave PAW DFT, from supercells' stresses, with each method on its own lattice. Against measurements, and as a share of their mean size, HSE06 missed the volumes of 12 dopants in Si, Ge, GaAs and diamond by 20% on average, the pressure shifts of 16 levels in Si, Ge, GaAs and InP by 19%, and the traceless dipoles of 6 defects in Si and diamond by 26%, with every clear sign right. Most of those levels' shifts are largely the band's own. No other host was checked, and so no oxide or nitride."], "members": [{"member": "Co on a site of Ti", "HSE06": 4.4, "DD-r²SCAN": 3.8, "r²SCAN": 2.5}, {"member": "Cu on a site of Ti", "HSE06": 3.4, "DD-r²SCAN": 2.8, "r²SCAN": 2.2}, {"member": "Fe on a site of Ti", "HSE06": 5.5, "DD-r²SCAN": 4.5, "r²SCAN": 2.2}, {"member": "Mg on a site of Ti", "HSE06": 3.6, "DD-r²SCAN": 3.0, "r²SCAN": 2.6}, {"member": "Mn on a site of Ti", "HSE06": 7.7, "DD-r²SCAN": 7.1, "r²SCAN": 5.5}, {"member": "Ni on a site of Ti", "HSE06": 2.9, "DD-r²SCAN": 2.3, "r²SCAN": 1.3}, {"member": "Zn on a site of Ti", "HSE06": 5.0, "DD-r²SCAN": 4.3, "r²SCAN": 3.8}], "agreement": {"margin": 0.7, "all methods": {"on_each_member's_sign": {"agree": 7, "disagree": 0}, "on_each_pair's_order": {"agree": 11, "disagree": 0, "too_close_to_tell": 10}}, "DD-r²SCAN against HSE06": {"on_each_member's_sign": {"agree": 7, "disagree": 0}, "on_each_pair's_order": {"agree": 15, "disagree": 0, "too_close_to_tell": 6}, "mean_difference": -0.671, "mean_absolute_difference_as_percent_of_the_mean_size": 14.5, "mean_absolute_difference_in_changes_between_members_as_percent_of_their_mean_size": 7.0}, "r²SCAN against HSE06": {"on_each_member's_sign": {"agree": 7, "disagree": 0}, "on_each_pair's_order": {"agree": 11, "disagree": 0, "too_close_to_tell": 10}, "mean_difference": -1.77, "mean_absolute_difference_as_percent_of_the_mean_size": 38.2, "mean_absolute_difference_in_changes_between_members_as_percent_of_their_mean_size": 48.0}}}]}